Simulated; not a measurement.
{"formula": "YCmSe3", "space_group": "Cmcm", "property": "magnetic ground state among collinear orders", "method": {"name": "r²SCAN+rVV10", "program": "dft", "known_error": "On compounds of Ce, Yb and the actinides in our tests, it told rightly whether a magnet has a net moment or is an antiferromagnet in 29 of 41, and gave moments to 30 of 43 that have no magnetic order."}, "notes": ["The moments are spins alone, and a site's is that within a sphere whose radius is about 0.4 of its atom's shortest bond.", "The values with spin–orbit coupling rest on a further run, with no atom moved and the spins started along c. All the others leave it out.", "Nearly all the compounds of Cm from which the hull is built are copies of like elements' compounds, so a missing competing phase is likelier than usual."], "caution": "Some of these results are doubtful; see the notes after them.", "structure": {"cell": {"a": 3.998, "b": 13.146, "c": 9.979}, "sites": [["Y", "4a", 0, 0, 0], ["Cm", "4c", 0, 0.25, 0.25], ["Se", "4c", 0, 0.9072, 0.25], ["Se", "8f", 0, 0.3543, 0.567]], "relaxed_in": "r²SCAN+rVV10", "starting_structure": "a guess, made by putting other elements into another crystal's structure, with its cell estimated from like compounds, by learned potentials and a fit to DFT's volumes"}, "values": {"magnetic_order": "antiferromagnetic", "kind_of_order_is_decided_in_this_method": false, "net_moment_μB_per_formula_unit": 0.0, "site_moments_μB": {"Cm": [6.76, -6.76]}, "with_spin_orbit": {"sizes_of_spin_moments_μB": {"Cm": 6.6}}, "without_it_on_the_same_k_points": {"sizes_of_spin_moments_μB": {"Cm": 6.76}}, "list_of_orders": [{"order": "the ground state's order (spins opposed in none of the Cm–Cm pairs at 4.00 Å, none at 5.37 Å and all at 6.87 Å)", "energy_meV_per_magnetic_atom": -0.4}, {"order": "spins opposed in all of the Cm–Cm pairs at 4.00 Å, half at 5.37 Å and half at 6.87 Å", "energy_meV_per_magnetic_atom": -0.2}, {"order": "parallel spins", "energy_meV_per_magnetic_atom": 0}, {"order": "spins opposed in none of the Cm–Cm pairs at 4.00 Å, half at 5.37 Å and none at 6.87 Å", "energy_meV_per_magnetic_atom": 0.5}]}, "ground_state": {"method": "r²SCAN+rVV10", "program": "dft", "energy_above_hull_meV_per_atom": 11}, "notes_on_the_results": {"notes": ["By their coarse meshes of k-points, the list's energies can be several meV off.", "Another structure of this formula, one built by analogy with a form of SmLuSe₃, in space group P2_1/m, lies 8 meV per atom below the crystal.", "The magnetic order is undecided, since the lowest states are too close to rank with confidence. One of them has a net moment of 7.0 μB per formula unit, and the values are for another. Spins are parallel out to 5.37 Å, and opposed in all of the Cm–Cm pairs at 6.87 Å and in none at 7.80 Å. The spins form alternating (010) layers, 6.6 Å apart.", "This is the lowest state found from seven collinear starts. The list's distances and energies, per Cm, are from rougher runs with fewer k-points, on the structure relaxed from parallel spins. With the full k-points, and relaxed only where that promised a gain, this state lies 0.4 meV per Cm below parallel spins. Relaxing this order promised next to no gain, so its structure is the one to which the parallel start relaxed. The gap depends on the order: in r²SCAN+rVV10 and on the same k-points, another state, with a net moment of 7.0 μB per formula unit, has a gap that is 0.08 eV narrower. The list leaves out further states, from +0.7 up.", "At its size, the gap in r²SCAN+rVV10 is typically 20 to 40% too narrow, by our tests, and can be under half the real one."]}}